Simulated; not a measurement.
{"property": "ideal shear strength", "host": "ZrS2", "host_structure": "1T", "load": "shear on (0 0 0 1) along [-1 1 0 0]", "series": ["Ideal strengths of 1T-ZrS2", "The ideal strength of 1T crystals in shear on (0 0 0 1) along [-1 1 0 0]"], "definition": "The crystal's (0 0 0 1) planes, whose normal is z, are sheared evenly towards [-1 1 0 0], which is x, with its atoms and the other five stresses relaxed. The ideal strength is the first peak of the true stress against the engineering strain, along a path that keeps the cell's periodicity and the symmetry that the load leaves. It is an upper bound for a crystal with no defects, and real ones usually fail far below it.", "method": "r²SCAN+rVV10, rev-vdW-DF2 and optB88-vdW each relaxed the crystal and followed its own path, in VASP 6.6.1 (a patched build), in a cell of 3 atoms with 1,944 k-points and Gaussian smearing of 0.1 eV. All values are from plane waves to 600 eV and the PAW datasets Zr_sv_GW and S_h. Stresses were corrected for the basis's Pulay stress. An optimiser of ours relaxed whatever the load's symmetry leaves free, until what was left should change the stress by about 1% or 0.02 GPa, though a point, even the peak, can be some 6% high where the crystal is about to give way. The highest point was then nudged, within that symmetry, and relaxed again more tightly. A fall of under 2% or 0.03 GPa isn't counted as a peak. The peak is the highest calculated point, so its strain can be off by half a step, and its stress can be about 2% low. The runs had no spin. r²SCAN+rVV10's path was tested near its highest stress, and further back if it was unstable there. The test took the phonons by finite displacements (Phonopy), at the 12 wavevectors of a supercell of 36 atoms with 24 k-points, and long waves in every direction from the elastic constants under that stress. It misses instabilities at other wavevectors, and any that has healed by that strain. Wavevectors are in the conventional cell's reciprocal vectors. Gaps are those on the k-mesh. There is no spin–orbit coupling, zero-point motion or temperature.", "known_errors": "On the cases calculated so far, the main method missed its check against published measurements, most of them taken from abstracts or at second hand: a crystal's lowest limit in shear differed from the stress at an indenter's first pop-in by 38% (1.9 GPa) at the median of 22 crystals, and was the higher in 12, and the order was right in 83% of the pairs whose measurements differ by over 30%. In a sample of cases, a finer k-mesh with less smearing moved most peaks by under 1%, but several metals' by up to 7%. Where a curve pauses, the mesh can also decide whether that pause counts as the first peak, and so change the value severalfold. Single points in a second code, our DFT code, on the same structures gave most peak stresses within 2%, and all over 1 GPa within 6%. ", "peak_stress_GPa": {"r2SCAN+rVV10": 0.89, "rev-vdW-DF2": 0.9}, "strain_at_the_peak_percent": {"r2SCAN+rVV10": 12.2, "rev-vdW-DF2": 12.2, "optB88-vdW": 12.2}, "how_the_path_ends": {"r2SCAN+rVV10, rev-vdW-DF2 and optB88-vdW": "The stress passes through a smooth peak."}, "earlier_instability": "In r²SCAN+rVV10 no tested phonon or long wave is clearly unstable at a strain of 10.5%, where the stress is 97% of its highest.", "peak_stress_over_modulus_under_this_load_r2SCAN+rVV10": 0.089, "unstrained_crystal": {"space_group": "P-3m1 (164)", "conventional_cell_to_which_the_indices_refer": {"r2SCAN+rVV10": {"a_ang": 3.676, "c_ang": 5.857, "gamma": 120.0}, "rev-vdW-DF2": {"a_ang": 3.656, "c_ang": 5.821, "gamma": 120.0}, "optB88-vdW": {"a_ang": 3.678, "c_ang": 5.863, "gamma": 120.0}}, "modulus_under_this_load_from_the_elastic_constants_r2SCAN+rVV10_GPa": 10.0, "the_same_from_a_parabola_through_the_path's_first_three_points_r2SCAN+rVV10_GPa": 9.7, "structure_r2SCAN+rVV10": {"cell_ang": [[-3.183, -1.838, 0.0], [3.183, -1.838, 0.0], [0.0, 0.0, 5.857]], "atoms_ang": ["Zr 0.000 0.000 0.000", "S 1.061 -1.838 1.442", "S -1.061 -1.838 4.415"]}}, "path_r2SCAN+rVV10": {"columns": ["strain_percent", "stress_GPa", "energy_meV_per_atom", "volume_change_percent", "strain_along_z_percent", "the_Zr–S_bond_that_stretches_most_ang", "space_between_layers_ang", "gap_eV"], "rows": ["0.0 | 0.0 | 0.0 | 0.0 | 0.0 | 2.566 | 2.973 | 1.17", "1.4 | 0.14 | 0.1 | 0.0 | 0.0 | 2.566 | 2.975 | 1.15", "3.5 | 0.37 | 0.9 | 0.3 | 0.3 | 2.566 | 2.989 | 1.14", "7.0 | 0.7 | 3.6 | 1.0 | 1.0 | 2.567 | 3.035 | 1.13", "10.5 | 0.87 | 7.5 | 2.3 | 2.2 | 2.567 | 3.107 | 1.16", "12.2 | 0.89 | 9.7 | 3.0 | 3.0 | 2.567 | 3.149 | 1.17", "14.0 | 0.88 | 11.9 | 3.8 | 3.7 | 2.567 | 3.195 | 1.18", "17.5 | 0.79 | 16.1 | 5.3 | 5.2 | 2.567 | 3.284 | 1.18"]}, "tests_of_stability_r2SCAN+rVV10": {"columns": ["strain_percent", "lowest_phonon", "stiffness_of_the_softest_long_wave_GPa"], "rows": ["10.5 | 1.51 THz at q = (0.167, 0.167, 0) | 0.8"]}, "path_rev-vdW-DF2_strain_percent_and_stress_GPa": "0.0 0.0; 1.4 0.15; 3.5 0.39; 7.0 0.72; 10.5 0.89; 12.2 0.9; 14.0 0.89; 17.5 0.78", "path_optB88-vdW_strain_percent_and_stress_GPa": "0.0 0.0; 1.4 0.14; 3.5 0.35; 7.0 0.66; 10.5 0.83; 12.2 0.85; 14.0 0.85; 17.5 0.76", "at_the_highest_stress_r2SCAN+rVV10": {"space_group": "C2/m (12)", "stresses_xx_yy_zz_yz_xz_xy_GPa_tension_positive": [-0.01, 0.0, 0.0, 0.0, 0.89, 0.0], "bonds_in_the_cell_with_their_lengths_unstrained_and_here_ang": ["4 Zr–S: 2.57 to 2.57", "2 Zr–S: 2.57 to 2.56"], "structure": {"cell_ang": [[-3.188, -1.835, 0.0], [3.188, -1.835, 0.0], [0.718, 0.0, 6.031]], "atoms_ang": ["Zr 0.000 0.000 0.000", "S 1.070 -1.835 1.441", "S -0.353 -1.835 4.590"]}}, "run_times": ["r²SCAN+rVV10 relaxation of the crystal, in VASP (3 atoms): 359 s on 16 vCPUs (AMD EPYC).", "r²SCAN+rVV10 relaxations along the path, in VASP, 2 runs (3 atoms): 485 to 1,391 s each on 16 vCPUs (AMD EPYC, Intel Xeon).", "r²SCAN+rVV10 phonons and stiffness of the unstrained crystal, in VASP (24 atoms): 1,166 s on 32 vCPUs (AMD EPYC).", "r²SCAN+rVV10 phonons and stiffness of the strained crystal, in VASP (36 atoms): 2,606 s on 32 vCPUs (Intel Xeon).", "rev-vdW-DF2 relaxation of the crystal, in VASP (3 atoms): 169 s on 16 vCPUs (AMD EPYC).", "rev-vdW-DF2 relaxations along the path, in VASP (3 atoms): 762 s on 16 vCPUs (AMD EPYC).", "optB88-vdW relaxation of the crystal, in VASP (3 atoms): 114 s on 16 vCPUs (AMD EPYC).", "optB88-vdW relaxations along the path, in VASP (3 atoms): 665 s on 16 vCPUs (AMD EPYC)."]}